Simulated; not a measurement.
{"material": "Fm-3m MgS(100) on I4₁/a BaWO₄(001)", "family": "junctions of semiconductors and insulators", "design": {"substrate": "BaWO4", "film": "MgS", "fit": 1}, "method": "One abrupt interface between two stoichiometric slabs in vacuum, at 0 K, with the film strained to the substrate. Indices are on the axes of each space group's standard setting. Each crystal was relaxed beforehand in r²SCAN+rVV10 in VASP. The learned potential PET-MAD ranked its faces and endings, and with D3 chose the arrangement, and but for magnetic metals and some other magnets set the film's thinning and inner displacements and each slab's far face, which DFT holds as they are. r²SCAN+rVV10 in our DFT code (PAW, 480 eV, dipole correction) relaxed up to 6 Å on each side of the interface, and the same atoms of each slab alone, for up to three pairs of endings. The values are those of the pair with the highest work of separation less the cost of its two cuts, which is the potential's less what the bare slabs gain in DFT. Band edges are those of the unstrained bulk crystals in HSE06, plus any spin–orbit shift from r²SCAN in VASP, lined up by the atoms' potentials in each slab's middle, and followed to the interface along any field there.", "check_against_measurements": {"summary": "The valence offsets were compared with published measurements on 103 pairs, whatever face was measured, and the conduction offsets on 40, many of them derived from measured gaps. They were 0.91 and 0.93 eV off (root mean square). Half of the valence offsets were within 0.38 eV, but 19 missed by over 1 eV, and the worst by 3.9 eV. Sorted afterwards, those with a face that is said to be made neutral by a partly filled plane, or with a warning of a field, did no better than predicting no change, and those with a gap of over 6 eV were about 1.2 eV off. The work and the dipole are unchecked. About a fifth of the library was added after this comparison: most of its magnets, ordered alloys and semimetals, every crystal of over 24 atoms, and those with Pr, Nd or a noble gas.", "properties": {"valence offset": {"bar": "missed, with a mean error in a change of 0.92 eV, against a bar of 0.35 and 1.76 for predicting no change", "least_change_taken_as_resolved": "0.95 eV"}, "conduction offset": {"bar": "missed, with a mean error in a change of 0.70 eV, against a bar of 0.35 and 1.42 for predicting no change", "least_change_taken_as_resolved": "0.95 eV"}}}, "known_limit": "Our DFT code often warns that a k-mesh, which is shifted off Γ, lacks the crystal's symmetry. For 107 bulk crystals with that warning, the HSE06 gaps were within 0.1 eV of VASP's. Its effect on the slabs is untested.", "warnings": ["Nothing tests how far the two crystals would react in time, or whether this interface could be grown. Other faces, endings or oxygen contents can give very different values."], "substrate": {"formula": "BaWO4", "space_group": "I4_1/a", "lattice_lengths_A": [5.609, 5.609, 12.56], "face": "(001)", "cells_in_the_ending": 1, "outer_planes_before_relaxing": "O₂, BaW at 1.0 Å, O₂ at 2.0 Å", "on_the_relaxed_bare_face": "each element's outermost atom lies at a depth of 0.0 Å for O, 0.9 Å for Ba and 1.0 Å for W", "hse06_gap_eV": 6.22, "r2scan_rvv10_gap_without_spin_orbit_coupling_eV": 5.19, "spin_orbit_coupling_included": true, "bare_ionisation_energy_eV": 8.03, "bare_electron_affinity_eV": 1.81}, "film": {"formula": "MgS", "space_group": "Fm-3m", "lattice_lengths_A": [5.18, 5.18, 5.18], "face": "(100)", "cells_in_the_ending": 1, "outer_planes_before_relaxing": "MgS, MgS at 2.6 Å", "on_the_relaxed_bare_face": "each element's outermost atom lies at a depth of 0.0 Å for S and 0.2 Å for Mg", "note": "The lattice lengths are the unstrained crystal's, and the bare levels the strained film's.", "hse06_gap_eV": 3.83, "r2scan_rvv10_gap_without_spin_orbit_coupling_eV": 3.46, "spin_orbit_coupling_included": false, "bare_ionisation_energy_eV": 6.01, "bare_electron_affinity_eV": 2.17}, "fit": "5 cells of MgS(100) on 2 of BaWO₄(001), with [031] along [110], in 62.9 Å² and 142 atoms; the film is strained by −3.1% and −3.1% in the plane and +2.2% along its normal", "values": {"valence_offset_eV": 2.86, "conduction_offset_eV": 0.48, "work_of_separation_J_per_m2": 0.6, "shortest_distance_across_A": 2.06, "interface_dipole_eV": 0.84, "alignment": "staggered (type II), with the lower conduction edge in BaWO₄ and the higher valence edge in MgS"}, "standard_errors": {}, "definitions": {"valence_offset_eV": "The film's valence edge less the substrate's.", "conduction_offset_eV": "The film's conduction edge less the substrate's.", "work_of_separation_J_per_m2": "The energy to part the interface into two relaxed slabs, with the film still strained.", "shortest_distance_across_A": "The shortest distance between an atom of the substrate and one of the film.", "interface_dipole_eV": "How far joining raises the film's levels against the substrate's, from where a common vacuum level puts them."}, "search": ["the learned potential PET-MAD, with D3's dispersion, relaxed 32 placings, and has a work of separation of 0.67 J/m² for this one", "BaWO₄ ends, before relaxing and in one cell of its face, in O₂, BaW at 1.0 Å, O₂ at 2.0 Å", "MgS ends, before relaxing and in one cell of its face, in MgS, MgS at 2.6 Å"], "other_endings": [], "bonding": "shortest distance across 2.06 Å (Mg–O, the film's atom first); contacts within 1.17 times their covalent radii and 0.7 Å of both atoms' shortest: Mg–O 4.8 per nm² at 2.06–2.21 Å, S–Ba 3.2 per nm² at 3.22–3.24 Å, Mg–Ba 1.6 per nm² at 3.75 Å", "structure": {"cell_A": [[5.609, 5.609, 0.0], [-5.609, 5.609, 0.0], [0.0, 0.0, 50.4]], "symbols": "O O Ba W O O O O Ba W O O O O Ba W O O O O Ba W O O O O Ba W O O O O Ba W O O O O Ba W O O O O Ba W O O O O Ba W O O O O Ba W O O O O Ba W O O O O Ba W O O Mg S Mg S Mg S Mg S Mg S Mg S Mg S Mg S Mg S Mg S Mg S Mg S Mg S Mg S Mg S Mg S Mg S Mg S Mg S Mg S Mg S Mg S Mg S Mg S Mg S Mg S Mg S Mg S Mg S Mg S Mg S Mg S Mg S Mg S Mg S", "substrate_atoms": 72, "positions_from_the_learned_potential_A": [[1.21, 3.6, 7.23], [-1.22, 7.62, 7.23], [-2.8, 5.61, 8.15], [-0.0, 2.8, 8.24], [-0.81, 9.71, 9.18], [0.81, 1.49, 9.17], [-2.08, 7.12, 10.31], [2.08, 4.1, 10.3], [-5.61, 5.61, 11.29], [-2.8, 8.41, 11.29], [1.51, 2.09, 12.29], [-1.51, 9.13, 12.29], [-1.51, 6.33, 13.43], [1.51, 4.89, 13.43], [0.0, 2.8, 14.43], [-2.8, 5.61, 14.43], [-3.52, 6.9, 15.43], [3.52, 4.31, 15.43], [0.72, 4.31, 16.57], [-0.72, 6.9, 16.57], [2.8, 2.8, 17.57], [0.0, 0.0, 17.57], [4.31, 4.89, 18.57], [-4.31, 6.33, 18.57], [1.3, 3.52, 19.71], [-1.3, 7.7, 19.71], [-2.79, 5.66, 20.67], [0.0, 2.79, 20.71], [-0.75, 9.71, 21.67], [0.63, 1.49, 21.75], [-2.23, 7.1, 22.86], [2.36, 4.09, 23.59], [-0.15, 10.88, 23.95], [-2.85, 8.06, 24.2], [1.41, 1.52, 24.96], [-1.32, 8.15, 25.15], [1.21, 9.21, 7.23], [-1.22, 2.01, 7.23], [2.81, 5.61, 8.15], [-0.0, 8.41, 8.24], [-0.81, 4.11, 9.18], [0.81, 7.1, 9.17], [3.53, 7.12, 10.31], [-3.53, 4.1, 10.3], [0.0, 5.61, 11.29], [2.81, 8.41, 11.29], [1.51, 7.7, 12.29], [-1.51, 3.52, 12.29], [4.1, 6.33, 13.43], [-4.1, 4.89, 13.43], [0.0, 8.41, 14.43], [2.8, 5.61, 14.43], [2.09, 6.9, 15.43], [-2.09, 4.31, 15.43], [0.72, 9.92, 16.57], [-0.72, 1.3, 16.57], [-2.8, 2.8, 17.57], [0.0, 5.61, 17.57], [-1.3, 4.89, 18.57], [1.3, 6.33, 18.57], [1.3, 9.13, 19.71], [-1.3, 2.09, 19.71], [2.81, 5.63, 20.72], [-0.0, 8.42, 20.69], [-0.69, 4.08, 21.72], [0.71, 7.13, 21.7], [3.44, 7.17, 23.28], [-3.47, 4.19, 22.68], [0.42, 6.13, 24.12], [-2.49, 3.25, 23.84], [1.9, 8.75, 25.13], [-1.1, 4.12, 24.5], [2.09, 9.09, 42.97], [-1.28, 2.36, 43.17], [-1.28, 2.36, 40.52], [-0.16, 4.61, 40.42], [0.97, 1.24, 37.81], [-1.28, 2.37, 37.81], [-1.28, 2.37, 35.16], [3.21, 5.73, 35.16], [0.97, 1.24, 32.52], [-1.28, 2.37, 32.52], [-1.27, 2.35, 29.83], [0.97, 1.25, 29.88], [1.05, 1.31, 27.07], [-1.27, 2.3, 27.21], [0.97, 1.24, 42.97], [-2.4, 5.73, 43.17], [-2.4, 5.73, 40.52], [-1.28, 7.97, 40.42], [-0.16, 4.61, 37.81], [-2.4, 5.73, 37.81], [-2.4, 5.73, 35.16], [2.09, 9.1, 35.16], [-0.16, 4.61, 32.52], [-2.4, 5.73, 32.52], [-2.42, 5.74, 29.8], [-0.16, 4.6, 29.95], [-0.23, 4.53, 27.46], [-2.37, 5.72, 27.24], [-1.28, 7.97, 42.97], [0.96, 6.85, 43.17], [0.97, 6.85, 40.52], [2.09, 9.1, 40.42], [3.21, 5.73, 37.81], [0.97, 6.85, 37.81], [0.97, 6.85, 35.16], [-0.16, 4.61, 35.16], [3.21, 5.73, 32.52], [0.97, 6.85, 32.52], [0.95, 6.86, 29.86], [3.21, 5.71, 29.97], [3.22, 5.75, 27.52], [0.95, 6.76, 27.24], [3.21, 5.73, 42.97], [-0.16, 10.22, 43.17], [-0.16, 10.22, 40.52], [0.97, 1.24, 40.42], [2.09, 9.1, 37.81], [-0.16, 10.22, 37.81], [-0.16, 10.22, 35.16], [-1.28, 7.97, 35.16], [2.09, 9.1, 32.52], [-0.16, 10.22, 32.52], [-0.12, 10.23, 29.82], [2.09, 9.08, 29.86], [2.07, 9.06, 27.14], [-0.16, 10.29, 27.17], [-0.16, 4.61, 42.97], [2.09, 3.49, 43.17], [2.09, 3.49, 40.52], [3.21, 5.73, 40.42], [-1.28, 7.97, 37.81], [2.09, 3.49, 37.81], [2.09, 3.49, 35.16], [0.97, 1.24, 35.16], [-1.28, 7.97, 32.52], [2.09, 3.49, 32.52], [2.09, 3.46, 29.85], [-1.27, 7.99, 29.86], [-1.26, 8.01, 27.2], [2.07, 3.58, 27.17]], "relaxed_positions_A": [[1.21, 3.6, 7.23], [-1.22, 7.62, 7.23], [-2.8, 5.61, 8.15], [-0.0, 2.8, 8.24], [-0.81, 9.71, 9.18], [0.81, 1.49, 9.17], [-2.08, 7.12, 10.31], [2.08, 4.1, 10.3], [-5.61, 5.61, 11.29], [-2.8, 8.41, 11.29], [1.51, 2.09, 12.29], [-1.51, 9.13, 12.29], [-1.51, 6.33, 13.43], [1.51, 4.89, 13.43], [0.0, 2.8, 14.43], [-2.8, 5.61, 14.43], [-3.52, 6.9, 15.43], [3.52, 4.31, 15.43], [0.72, 4.31, 16.57], [-0.72, 6.9, 16.57], [2.8, 2.8, 17.57], [0.0, 0.0, 17.57], [4.31, 4.89, 18.57], [-4.31, 6.33, 18.57], [1.3, 3.52, 19.71], [-1.3, 7.7, 19.71], [-2.79, 5.65, 20.68], [0.0, 2.79, 20.71], [-0.75, 9.7, 21.68], [0.64, 1.49, 21.75], [-2.21, 7.11, 22.82], [2.33, 4.09, 23.51], [-0.13, 10.87, 23.97], [-2.85, 8.08, 24.15], [1.42, 1.53, 24.91], [-1.33, 8.18, 25.1], [1.21, 9.21, 7.23], [-1.22, 2.01, 7.23], [2.81, 5.61, 8.15], [-0.0, 8.41, 8.24], [-0.81, 4.11, 9.18], [0.81, 7.1, 9.17], [3.53, 7.12, 10.31], [-3.53, 4.1, 10.3], [0.0, 5.61, 11.29], [2.81, 8.41, 11.29], [1.51, 7.7, 12.29], [-1.51, 3.52, 12.29], [4.1, 6.33, 13.43], [-4.1, 4.89, 13.43], [0.0, 8.41, 14.43], [2.8, 5.61, 14.43], [2.09, 6.9, 15.43], [-2.09, 4.31, 15.43], [0.72, 9.92, 16.57], [-0.72, 1.3, 16.57], [-2.8, 2.8, 17.57], [0.0, 5.61, 17.57], [-1.3, 4.89, 18.57], [1.3, 6.33, 18.57], [1.3, 9.13, 19.71], [-1.3, 2.09, 19.71], [2.81, 5.62, 20.78], [-0.0, 8.42, 20.7], [-0.7, 4.07, 21.72], [0.71, 7.12, 21.7], [3.43, 7.15, 23.27], [-3.49, 4.15, 22.64], [0.41, 6.13, 24.13], [-2.51, 3.23, 23.82], [1.88, 8.76, 25.11], [-1.12, 4.12, 24.46], [2.09, 9.1, 42.98], [-1.28, 2.37, 43.18], [-1.28, 2.37, 40.53], [-0.16, 4.61, 40.43], [0.97, 1.25, 37.82], [-1.28, 2.37, 37.82], [-1.28, 2.37, 35.18], [3.21, 5.74, 35.18], [0.97, 1.25, 32.53], [-1.28, 2.37, 32.53], [-1.28, 2.36, 29.86], [0.97, 1.27, 29.86], [1.05, 1.33, 27.08], [-1.27, 2.32, 27.18], [0.96, 1.25, 42.98], [-2.4, 5.74, 43.18], [-2.4, 5.74, 40.53], [-1.28, 7.98, 40.43], [-0.16, 4.62, 37.82], [-2.4, 5.74, 37.82], [-2.4, 5.74, 35.18], [2.09, 9.1, 35.18], [-0.16, 4.62, 32.53], [-2.4, 5.74, 32.53], [-2.42, 5.75, 29.8], [-0.16, 4.61, 29.95], [-0.23, 4.55, 27.47], [-2.37, 5.73, 27.2], [-1.28, 7.98, 42.98], [0.96, 6.86, 43.18], [0.96, 6.86, 40.53], [2.09, 9.1, 40.43], [3.21, 5.74, 37.82], [0.97, 6.86, 37.82], [0.97, 6.86, 35.18], [-0.16, 4.62, 35.18], [3.21, 5.74, 32.53], [0.97, 6.86, 32.53], [0.94, 6.87, 29.88], [3.2, 5.73, 29.96], [3.21, 5.77, 27.51], [0.94, 6.78, 27.23], [3.21, 5.73, 42.98], [-0.16, 10.22, 43.18], [-0.16, 10.22, 40.53], [0.96, 1.25, 40.43], [2.09, 9.1, 37.82], [-0.16, 10.22, 37.82], [-0.16, 10.22, 35.18], [-1.28, 7.98, 35.18], [2.09, 9.1, 32.53], [-0.16, 10.22, 32.53], [-0.12, 10.24, 29.84], [2.09, 9.09, 29.84], [2.07, 9.07, 27.14], [-0.16, 10.31, 27.16], [-0.16, 4.61, 42.98], [2.08, 3.49, 43.18], [2.09, 3.49, 40.53], [3.21, 5.74, 40.43], [-1.28, 7.98, 37.82], [2.09, 3.49, 37.82], [2.09, 3.49, 35.18], [0.97, 1.25, 35.18], [-1.28, 7.98, 32.53], [2.09, 3.49, 32.53], [2.09, 3.48, 29.89], [-1.28, 8.01, 29.84], [-1.27, 8.03, 27.18], [2.07, 3.61, 27.12]], "largest_force_eV_per_A": 0.029}, "run_times": ["structure search with the learned potential PET-MAD and D3 (142 atoms): 272 s on 16 vCPUs (AMD EPYC).", "r²SCAN+rVV10 potentials and edges of a bulk crystal in our DFT code, 2 runs (2 to 12 atoms): 3 to 6 s each on 16 vCPUs (AMD EPYC).", "HSE06 band edges of a bulk crystal in our DFT code, 2 runs (2 to 12 atoms): 4 to 25 s each on 16 vCPUs (AMD EPYC, Intel Xeon).", "r²SCAN+rVV10 relaxation of a slab in our DFT code, 3 runs (70 to 142 atoms): 35 to 479 s each on 16 vCPUs (Intel Xeon).", "r²SCAN+rVV10 single point of a slab in our DFT code, 3 runs (70 to 142 atoms): 29 to 399 s each on 16 vCPUs (AMD EPYC, Intel Xeon)."]}